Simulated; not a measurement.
{"formula": "Fr2LiLuCl6", "space_group": "Fm-3m", "property": "orbital make-up of the electronic states", "method": {"name": "r²SCAN+rVV10, with Löwdin's projections of the states", "program": "our DFT code", "known_error": "In our tests on 61 crystals, our DFT code and VASP agreed within 0.05 eV on a centre and 1 point on a share nine times in ten, but another choice of orbitals often changes a share by 10 to 60% of itself, and typically moves a centre by 0.1 eV, or by 0.3 for an early metal's d and 0.7 for a metal's p."}, "notes": ["Our DFT code projects the states on free atoms' orbitals, made orthogonal by Löwdin's method, and our own script averages over energy, so counts and shares are approximate.", "A shell's centre is the mean energy of the middle 80% of its filled states, over all its element's atoms, and its marks are the means around their 10% and 90% points. Its count includes its share of the bonds, so a formally empty shell has one too.", "Energies are from the valence-band top, and states are counted down to −12 eV, or −17 for Lu 5d and Cl 3p. A shell may have gaps between its marks, so its centre is a mean and needn't be a level. Weight in a distant band can pull a mark far out, and the centre too.", "The shares of the highest filled and the lowest empty state are means over any states that are degenerate with them. Those within 0.3 eV can differ, since a flatter band nearby can outweigh that state.", "The rest of the states lies in shells that aren't named, such as most elements' outer s, or in no orbital, as between the atoms. Most metals' empty p shells aren't projected on, so their neighbours' counts and shares take in part of that weight.", "The d shell of Lu is wide enough to take in part of the neighbours' states, so its weight in the filled states can be too high.", "r²SCAN puts Lu's filled 4f levels too high, so their centre is too shallow.", "These states are calculated without spin–orbit coupling, which would split Lu 4f.", "The remaining notes are on the crystal's structure and ground state.", "Nearly all the compounds of Fr from which the hull is built are copies of like elements' compounds, so a missing competing phase is likelier than usual.", "The gap of a halide in r²SCAN+rVV10 is typically 25 to 35% too narrow, by our tests.", "With spin–orbit coupling a gap in r²SCAN+rVV10 is usually too narrow, so it needn't be nearer the real one than the gap without."], "structure": {"cell": {"a": 10.394}, "sites": [["Fr", "8c", 0.25, 0.25, 0.25], ["Li", "4a", 0, 0, 0], ["Lu", "4b", 0.5, 0.5, 0.5], ["Cl", "24e", 0.2515, 0, 0]], "relaxed_in": "r²SCAN+rVV10", "starting_structure": "a guess, made by putting other elements into another crystal's structure, with its cell estimated from like compounds, by learned potentials and a fit to DFT's volumes"}, "values": {"filled_shells": {"Lu 5d": {"electrons_per_atom": 1.8, "centre_eV": null, "lower_mark_eV": null, "upper_mark_eV": -1.1}, "Lu 4f": {"electrons_per_atom": 14.0, "centre_eV": -2.55, "lower_mark_eV": -2.6, "upper_mark_eV": -2.4}, "Cl 3p": {"electrons_per_atom": 5.6, "centre_eV": -1.07, "lower_mark_eV": -2.4, "upper_mark_eV": -0.2}}, "shares_within_0.3_eV_of_the_valence_band_top_percent": {"Cl 3p": 97, "Lu 4f": 1, "the rest": 2}, "shares_within_0.3_eV_of_the_conduction_band_bottom_percent": {"Lu 5d": 74, "Cl 3p": 10, "the rest": 16}, "shares_of_the_highest_filled_state_percent": {"Cl 3p": 100}, "shares_of_the_lowest_empty_state_percent": {"Lu 5d": 71, "Cl 3p": 11, "the rest": 18}}, "ground_state": {"method": "r²SCAN+rVV10", "program": "our DFT code", "energy_above_hull_meV_per_atom": 0, "magnetic_order": "none"}, "notes_on_the_results": {"notes": ["Part of Lu 5d lies far down, among the s bands, which pull its lower mark down to −13.3 eV, and can pull its centre too, which comes out at −3.77 eV, so neither is given as a value."]}, "run_times": {"this_property": ["Our DFT code, r²SCAN+rVV10 single point with density of states (10 atoms, 4×4×4 k-mesh, 9×9×9 k-mesh for the density of states): 16 s on 16 vCPUs (Intel Xeon)."]}}